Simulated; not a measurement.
{"formula": "Sr2In7Ge", "space_group": "P-4m2", "property": "Bader charges", "method": {"name": "r²SCAN, with Bader's analysis of the density", "program": "our DFT code", "known_error": "In our tests on over 100 crystals, our DFT code's and VASP's mean charges of an element differed by 0.01 e in the median, and by about 0.3 e at most, in perchlorates, where our DFT code's match a calculation with all the electrons."}, "notes": ["Sites are numbered by element in the order of the structure's list, and are given only where an element's atoms differ by 0.05 e or more.", "A Bader charge is not an oxidation state: in a salt it's usually smaller, and in an alloy it also counts how the atoms share the space.", "Our own script averages the atoms' charges, and gives any maximum of the density on a bond between two like atoms of a non-metal or metalloid to those atoms.", "Electrons between the atoms, as in an electride, count as an atom's unless the density has a maximum there."], "structure": {"cell": {"a": 4.944, "c": 11.727}, "sites": [["Sr", "2g", 0, 0.5, 0.261], ["In", "1a", 0, 0, 0], ["In", "1b", 0.5, 0.5, 0], ["In", "1c", 0.5, 0.5, 0.5], ["In", "2g", 0, 0.5, 0.6244], ["In", "2g", 0, 0.5, 0.8624], ["Ge", "1d", 0, 0, 0.5]], "relaxed_in": "r²SCAN", "starting_structure": "a guess, made by putting other elements into a known structure and scaling its cell"}, "values": {"mean_charges_e": {"Sr": 1.43, "In": -0.31, "Ge": -0.67}, "charges_of_unlike_sites_e": {"In1": -0.23, "In2": -0.24, "In3": -0.29, "In4": -0.26, "In5": -0.47}, "mean_basin_volumes_Å3": {"Sr": 22.9, "In": 30.2, "Ge": 29.0}}, "ground_state": {"method": "r²SCAN", "program": "our DFT code", "energy_above_hull_meV_per_atom": 48, "magnetic_order": "none"}, "run_times": {"this_property": ["Our DFT code, r²SCAN single point with Bader charges (10 atoms, 294 k-points): 34 s on 4 vCPUs (AMD EPYC)."]}}